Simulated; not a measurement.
{"series": "Adsorption of H2S and the thiols, RSH, on Si₀.₅Ge₀.₅(100)-(2×1), with one H on each dimer atom, beyond DFT", "what_changes": "the group R", "about": "These values are gathered from the members' own records, and the series may have further members that aren't given here. A pair of members is compared in the methods that have both. The methods disagree on it if two put it in opposite orders, each by more than any stated margin, and it's otherwise too close to tell if one is within that margin. Signs are counted likewise. A percentage is null where the mean size is within the margin. Agreement between methods doesn't show that they're right.", "quantities": [{"quantity": "adsorption energy, in eV", "methods_and_checks": ["Plane-wave PAW DFT, with one adsorbate in a periodic slab's cell. A learned potential proposed the poses, r²SCAN+rVV10 relaxed the best, and the other functionals took its lowest structure, which they relaxed again on metals and left as it was elsewhere, so another form may be lower in them. Each value is for the lowest structure found in which the adsorbate stays whole, counted from the clean slab and the free adsorbate, and is negative for binding. A member that reacted in every start, or in effect in its lowest structure, is missing. Reactions weren't searched for and no barrier was calculated, so a member with no remark on a lower product may be only metastable too. Members can also differ in their cell, as each one's coverage shows, and unlike surfaces in their slab's thickness and in how fully they're ended. The methods beyond DFT are single points on r²SCAN+rVV10's structures. The RPA takes the whole slab and PBEsol's orbitals, and rSE adds renormalised single excitations. A CCSD(T)-corrected value is RPA+rSE's on the slab, or failing that r²SCAN+rVV10's, plus CCSD(T)'s difference from it on a capped cluster."], "members": [{"member": "H2S", "note": "0.8 per nm²; no bond to the surface; in r²SCAN+rVV10 its class is unchecked against measurements; in RPA+rSE its class is unchecked against measurements", "RPA+rSE": -0.24, "RPA": -0.17, "r²SCAN+rVV10": -0.22, "rev-vdW-DF2": -0.21, "RPBE-D3": -0.22, "HSE06-D3": -0.3, "ωB97M-V": -0.27}, {"member": "EtSH", "note": "0.8 per nm²; no bond to the surface; in r²SCAN+rVV10 its class is unchecked against measurements; in RPA+rSE its class is unchecked against measurements", "RPA+rSE": -0.3, "RPA": -0.23, "r²SCAN+rVV10": -0.28, "rev-vdW-DF2": -0.27, "RPBE-D3": -0.27, "HSE06-D3": -0.38, "ωB97M-V": -0.35}], "agreement": {"margin": 0.05, "all methods": {"on_each_member's_sign": {"agree": 2, "disagree": 0}, "on_each_pair's_order": {"agree": 0, "disagree": 0, "too_close_to_tell": 1}}, "RPA against RPA+rSE": {"on_each_member's_sign": {"agree": 2, "disagree": 0}, "on_each_pair's_order": {"agree": 1, "disagree": 0}, "mean_difference": 0.07, "mean_absolute_difference_as_percent_of_the_mean_size": 25.9, "mean_absolute_difference_in_changes_between_members_as_percent_of_their_mean_size": 0.0}, "r²SCAN+rVV10 against RPA+rSE": {"on_each_member's_sign": {"agree": 2, "disagree": 0}, "on_each_pair's_order": {"agree": 1, "disagree": 0}, "mean_difference": 0.02, "mean_absolute_difference_as_percent_of_the_mean_size": 7.4, "mean_absolute_difference_in_changes_between_members_as_percent_of_their_mean_size": 0.0}, "rev-vdW-DF2 against RPA+rSE": {"on_each_member's_sign": {"agree": 2, "disagree": 0}, "on_each_pair's_order": {"agree": 1, "disagree": 0}, "mean_difference": 0.03, "mean_absolute_difference_as_percent_of_the_mean_size": 11.1, "mean_absolute_difference_in_changes_between_members_as_percent_of_their_mean_size": 0.0}, "RPBE-D3 against RPA+rSE": {"on_each_member's_sign": {"agree": 2, "disagree": 0}, "on_each_pair's_order": {"agree": 0, "disagree": 0, "too_close_to_tell": 1}, "mean_difference": 0.025, "mean_absolute_difference_as_percent_of_the_mean_size": 9.3, "mean_absolute_difference_in_changes_between_members_as_percent_of_their_mean_size": 16.7}, "HSE06-D3 against RPA+rSE": {"on_each_member's_sign": {"agree": 2, "disagree": 0}, "on_each_pair's_order": {"agree": 1, "disagree": 0}, "mean_difference": -0.07, "mean_absolute_difference_as_percent_of_the_mean_size": 25.9, "mean_absolute_difference_in_changes_between_members_as_percent_of_their_mean_size": 33.3}, "ωB97M-V against RPA+rSE": {"on_each_member's_sign": {"agree": 2, "disagree": 0}, "on_each_pair's_order": {"agree": 1, "disagree": 0}, "mean_difference": -0.04, "mean_absolute_difference_as_percent_of_the_mean_size": 14.8, "mean_absolute_difference_in_changes_between_members_as_percent_of_their_mean_size": 33.3}}}]}